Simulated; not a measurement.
{"series": "Single impacts of Ar on α-cristobalite SiO₂(101) with 4.9 single silanols per nm², after adding 2.5 HF per nm², along the normal, aimed at a point 0.1 Å from the highest Si atom", "what_changes": "the impact's energy", "about": "These values are gathered from the members' own records, and the series may have further members that aren't given here. A pair of members is compared in the methods that have both. The methods disagree on it if two put it in opposite orders, each by more than any stated margin, and it's otherwise too close to tell if one is within that margin. Signs are counted likewise. A percentage is null where the mean size is within the margin. Agreement between methods doesn't show that they're right.", "quantities": [{"quantity": "the share of its energy that the projectile takes away, in %", "methods_and_checks": ["Each value is from one trajectory of a neutral atom into a slab at rest, by Born–Oppenheimer dynamics in VASP in the functional that is named. It hasn't been checked against measurements. The periodic cells are small, which can change what leaves and the damage. Such cells were tested against much larger ones with Ar, on a learned potential. Where either cell lost an atom off its top, both lost as many in about 70%. The counts of broken bonds differed by 28% of their mean. Bonds are judged by distance."], "members": [{"member": "25 eV", "note": "In r²SCAN: The Ar is reflected, and keeps 1.62 eV (6.5% of its energy). Nothing else leaves within 573 fs. Once relaxed, atoms of the slab that have moved by over 1 Å: 2 Si, 3 O, 1 F and 5 H (the deepest began 2.1 Å beneath the host's top). The furthest move is 5.75 Å. Bonds between its remaining atoms that are broken: 3 O–H, 1 Si–O and 1 Si–F. New ones: 3 O–H, 2 Si–O and 1 Si–F (0.98 to 1.66 Å). Its own record lists a doubt.", "r²SCAN": 6.5}, {"member": "50 eV", "note": "In r²SCAN: The Ar is reflected, and keeps 3.00 eV (6.0% of its energy). Knocked clear, but too slow to get away: H₂O (loose before the impact). Once relaxed, atoms of the slab that have moved by over 1 Å: 1 Si, 1 F and 6 H (the deepest began 1.1 Å beneath the host's top), of which 3 took a like atom's place (3 with no change of bonds, as when a group turns). The furthest move is 5.85 Å. Bonds between its remaining atoms that are broken: 1 Si–F. New ones: 1 Si–O and 1 Si–F (1.69 to 1.90 Å). Its own record lists a doubt.", "r²SCAN": 6.0}]}, {"quantity": "the projectile's greatest depth beneath the host's highest atom, in Å", "methods_and_checks": ["Each value is from one trajectory of a neutral atom into a slab at rest, by Born–Oppenheimer dynamics in VASP in the functional that is named. It hasn't been checked against measurements."], "members": [{"member": "25 eV", "note": "Its own record lists a doubt.", "r²SCAN": -0.26}, {"member": "50 eV", "note": "Its own record lists a doubt.", "r²SCAN": 0.12}]}, {"quantity": "the greatest kinetic energy of any of the slab's atoms, in eV", "methods_and_checks": ["Each value is from one trajectory of a neutral atom into a slab at rest, by Born–Oppenheimer dynamics in VASP in the functional that is named. It hasn't been checked against measurements."], "members": [{"member": "25 eV", "note": "Its own record lists a doubt.", "r²SCAN": 11.7}, {"member": "50 eV", "note": "Its own record lists a doubt.", "r²SCAN": 23.74}]}, {"quantity": "the potential energy at the step with the greatest force on the projectile, in eV", "methods_and_checks": ["Single points in VASP on structures from one r²SCAN trajectory for each member, counted from the slab at rest and the projectile far away. All the methods share those structures, and what an impact leaves is partly chance, so their agreement doesn't make a jump between members a trend. No such energy has been checked against a measurement."], "members": [{"member": "25 eV", "note": "Its own record lists a doubt.", "r²SCAN": 8.17, "r²SCAN+rVV10": 8.08, "PBEsol": 7.82, "RPBE": 8.54, "HSE06": 8.13}, {"member": "50 eV", "note": "Its own record lists a doubt.", "r²SCAN": 14.98, "r²SCAN+rVV10": 14.87, "PBEsol": 14.37, "RPBE": 15.31}], "agreement": {"margin": 0.2, "all methods": {"on_each_member's_sign": {"agree": 2, "disagree": 0}, "on_each_pair's_order": {"agree": 1, "disagree": 0}}, "r²SCAN+rVV10 against r²SCAN": {"on_each_member's_sign": {"agree": 2, "disagree": 0}, "on_each_pair's_order": {"agree": 1, "disagree": 0}, "mean_difference": -0.1, "mean_absolute_difference_as_percent_of_the_mean_size": 0.9, "mean_absolute_difference_in_changes_between_members_as_percent_of_their_mean_size": 0.3}, "PBEsol against r²SCAN": {"on_each_member's_sign": {"agree": 2, "disagree": 0}, "on_each_pair's_order": {"agree": 1, "disagree": 0}, "mean_difference": -0.48, "mean_absolute_difference_as_percent_of_the_mean_size": 4.1, "mean_absolute_difference_in_changes_between_members_as_percent_of_their_mean_size": 3.8}, "RPBE against r²SCAN": {"on_each_member's_sign": {"agree": 2, "disagree": 0}, "on_each_pair's_order": {"agree": 1, "disagree": 0}, "mean_difference": 0.35, "mean_absolute_difference_as_percent_of_the_mean_size": 3.0, "mean_absolute_difference_in_changes_between_members_as_percent_of_their_mean_size": 0.6}}}]}